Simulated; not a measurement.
{"formula": "Rb5Au2Te", "space_group": "I4/mcm", "property": "Bader charges", "method": {"name": "r²SCAN, with Bader's analysis of the density", "program": "our DFT code", "known_error": "In our tests on over 100 crystals, our DFT code's and VASP's mean charges of an element differed by 0.01 e in the median, and by about 0.3 e at most, in perchlorates, where our DFT code's match a calculation with all the electrons."}, "notes": ["A Bader charge is not an oxidation state: in a salt it's usually smaller, and in an alloy it also counts how the atoms share the space.", "Our own script averages the atoms' charges, and gives any maximum of the density on a bond between two like atoms of a non-metal or metalloid to those atoms.", "Electrons between the atoms, as in an electride, count as an atom's unless the density has a maximum there.", "The values leave out spin–orbit coupling."], "values": {"mean_charges_e": {"Rb": 0.71, "Au": -1.0, "Te": -1.55}, "mean_basin_volumes_Å3": {"Rb": 34.6, "Au": 48.2, "Te": 71.8}}, "structure": {"cell": {"a": 9.063, "c": 16.615}, "sites": [["Rb", "4c", 0, 0, 0], ["Rb", "16l", 0.1793, 0.6793, 0.141], ["Au", "8h", 0.3895, 0.8895, 0], ["Te", "4a", 0, 0, 0.25]], "relaxed_in": "r²SCAN", "starting_structure": "a guess, made by putting other elements into another crystal's structure, and relaxing or resizing it with learned potentials"}, "ground_state": {"method": "r²SCAN", "program": "our DFT code", "energy_above_hull_meV_per_atom": 16, "magnetic_order": "none"}, "run_times": {"this_property": ["Our DFT code, r²SCAN single point with Bader charges (16 atoms, 147 k-points): 13 s on 16 vCPUs (Intel Xeon)."]}}